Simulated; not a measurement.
{"series": "added HCl, on AlN(10-10), with one OH on each top Al and one H on each top N", "what_changes": "the coverage", "about": "These values are gathered from the members' own records, and the series may have further members that aren't given here. A pair of members is compared in the methods that have both. The methods disagree on it if two put it in opposite orders, each by more than any stated margin, and it's otherwise too close to tell if one is within that margin. Signs are counted likewise. A percentage is null where the mean size is within the margin. Agreement between methods doesn't show that they're right.", "quantities": [{"quantity": "the mean energy of HCl(g) → HCl(surface, split or whole), in eV"}, {"quantity": "the rise of the vacuum level over the slab's inside, in eV", "methods_and_checks": ["r²SCAN+rVV10, on the lowest structures that a search on learned potentials and DFT's relaxations found. A mean or a change counts from the starting surface. RPBE, rev-vdW-DF2 and HSE06 are single points on the r²SCAN+rVV10 structures and lattice, and of those only rev-vdW-DF2 has dispersion. The cell keeps the untreated lattice, so a modified layer can be strained. Energies have no zero-point, thermal or spin–orbit terms, and none is a barrier. These values haven't been checked against measurements. A rebuilt layer's shift of levels depends on the structure that its search ended in, which all the methods share. In 76 such layers a second search moved it by a mean 22% (0.24 eV) in r²SCAN+rVV10, and by up to 2 eV, with a change of sign. It moved 78 plain overlayers' shifts by a mean 4%, and seven of those by 0.05 to 0.5 eV."], "members": [{"member": "1.1 per nm², or 1/6 for each (1×1) cell of the unreconstructed face", "note": "Its own record lists a doubt.", "RPBE": -0.21, "HSE06": -0.2}, {"member": "2.2 per nm², or 1/3 for each (1×1) cell of the unreconstructed face", "note": "Its own record lists a doubt.", "RPBE": -0.58, "rev-vdW-DF2": -0.56, "HSE06": -0.58}, {"member": "4.3 per nm², or 2/3 for each (1×1) cell of the unreconstructed face", "note": "Its own record lists a doubt.", "r²SCAN+rVV10": -0.05, "RPBE": -0.06, "rev-vdW-DF2": -0.05, "HSE06": -0.04}, {"member": "6.5 per nm², or 1 for each (1×1) cell of the unreconstructed face", "note": "Its own record lists a doubt.", "RPBE": -0.8, "rev-vdW-DF2": -0.79, "HSE06": -0.82}, {"member": "8.6 per nm², or 4/3 for each (1×1) cell of the unreconstructed face", "note": "Its own record lists a doubt.", "RPBE": 0.62, "rev-vdW-DF2": 0.62, "HSE06": 0.66}]}, {"quantity": "the energy to take off NH₃(g), in eV", "methods_and_checks": ["r²SCAN+rVV10. Each value is one local removal from the lowest structure that a search found, with ligands from within 5 Å. What stays behind was only relaxed, so a value is an upper bound, and can jump by several eV between members with the atom that was within reach and how well its hole heals. All the methods share those structures, so their agreement doesn't make such a jump a trend in etching. None has been checked against a measurement. RPBE, rev-vdW-DF2 and HSE06 are single points on the r²SCAN+rVV10 structures and lattice, and of those only rev-vdW-DF2 has dispersion. The cell keeps the untreated lattice, so a modified layer can be strained. Energies have no zero-point, thermal or spin–orbit terms, and none is a barrier."], "members": [{"member": "1.1 per nm², or 1/6 for each (1×1) cell of the unreconstructed face", "note": "Bonds cut: 1 Al–N. It had 3 of its 3 ligands already. Its own record lists a doubt.", "RPBE": -0.13, "rev-vdW-DF2": 0.6, "HSE06": 0.42}, {"member": "2.2 per nm², or 1/3 for each (1×1) cell of the unreconstructed face", "note": "Bonds cut: none. It had 3 of its 3 ligands already. Its own record lists a doubt.", "r²SCAN+rVV10": 0.7, "RPBE": 0.22, "HSE06": 0.46}, {"member": "4.3 per nm², or 2/3 for each (1×1) cell of the unreconstructed face", "note": "Bonds cut: none. It had 3 of its 3 ligands already. Its own record lists a doubt.", "RPBE": 0.3, "rev-vdW-DF2": 0.62, "HSE06": 0.47}, {"member": "6.5 per nm², or 1 for each (1×1) cell of the unreconstructed face", "note": "Bonds cut: none. It had 3 of its 3 ligands already. Its own record lists a doubt.", "RPBE": 0.36, "HSE06": 0.52}, {"member": "8.6 per nm², or 4/3 for each (1×1) cell of the unreconstructed face", "note": "Bonds cut: 1 N–H. It had 3 of its 3 ligands already. With the rest in its lowest known form it would be 1.50 eV in r²SCAN+rVV10. Its own record lists a doubt.", "RPBE": 1.47, "rev-vdW-DF2": 1.71, "HSE06": 1.7}]}, {"quantity": "the energy to take off AlCl₃(g), in eV", "methods_and_checks": ["r²SCAN+rVV10. Each value is one local removal from the lowest structure that a search found, with ligands from within 5 Å. What stays behind was only relaxed, so a value is an upper bound, and can jump by several eV between members with the atom that was within reach and how well its hole heals. All the methods share those structures, so their agreement doesn't make such a jump a trend in etching. None has been checked against a measurement. RPBE, rev-vdW-DF2 and HSE06 are single points on the r²SCAN+rVV10 structures and lattice, and of those only rev-vdW-DF2 has dispersion. The cell keeps the untreated lattice, so a modified layer can be strained. Energies have no zero-point, thermal or spin–orbit terms, and none is a barrier."], "members": [{"member": "4.3 per nm², or 2/3 for each (1×1) cell of the unreconstructed face", "note": "Bonds cut: 3 Al–N, 1 Al–O and 1 Al–Cl. It had 1 of its 3 ligands, and took 2 from other atoms. With the rest in its lowest known form it would be 3.90 eV in r²SCAN+rVV10. Its own record lists a doubt.", "RPBE": 1.31, "rev-vdW-DF2": 3.56, "HSE06": 2.8}, {"member": "6.5 per nm², or 1 for each (1×1) cell of the unreconstructed face", "note": "Bonds cut: 2 Al–N. It had 2 of its 3 ligands, and took 1 from other atoms. Its own record lists a doubt.", "RPBE": 2.06, "rev-vdW-DF2": 3.36, "HSE06": 2.89}, {"member": "8.6 per nm², or 4/3 for each (1×1) cell of the unreconstructed face", "note": "Bonds cut: 2 Al–N and 3 Al–Cl. It had 3 of its 3 ligands, but by the net change it left 2 of those behind, and took 2 from other atoms. Its own record lists a doubt.", "RPBE": 1.58, "rev-vdW-DF2": 2.59, "HSE06": 2.3}]}]}